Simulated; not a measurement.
{"film": "amorphous In–Nb oxide (In:Nb = 5:1)", "defect": "one H in an oxygen vacancy", "series": "Single H atoms in oxygen vacancies in amorphous In–Nb oxide (In:Nb = 5:1), from site to site", "method": "Plane-wave PAW DFT in our DFT code, at the one k-point (¼, ¼, ¼) and at the film's own fixed lattice. r²SCAN found the structures, with the middle of a smooth cutoff at 330 eV in the searches and then at 540 eV. HSE06, DD-PBE0 and HISS are single points at those structures, at 510 eV. DD-PBE0 has 1/ε∞ = 0.242 of exact exchange, by the film's calculated ε∞, and HISS is a double range-separated hybrid. An even number of electrons was relaxed without spin, and then tested for a lower magnetic state in r²SCAN, but in the hybrids' single points only at saddles with a narrow gap, and where Nb has about a fifth or more of r²SCAN's highest filled level. \"HSE06, relaxed\" is no single point, but has each structure converged again in HSE06. At each charge DFT relaxed starting structures about the site, and for a full shell that stayed there a learned potential proposed more. The lowest form at the site was taken, which needn't be the lowest in the cell. Where hops were searched, it then settled, step by step, into any lower minimum that it reaches with its electrons kept, either over less than 0.2 eV or, if that minimum is no hop away, by a way no higher than its lowest hop. Values are for the settled form unless they say otherwise. No search was made for single electrons on one or two Nb ions, which r²SCAN may not hold. Only forms with the H on metal were searched, and a hydroxyl beside trapped electrons may lie lower, as one did by 1.1 eV in r²SCAN in a cell of amorphous SnO₂. Further electrons count as the defect's if a metal within 4.2 Å of the H has a good share of them, so their trap may be a new bond beside it. Some starts at −1 moved metals, an O or the H by 1 to 3 Å to make room for one, and how fast such a form arises is unknown. The learned potential followed up only the first round of those starts, and only where that gave a new or lower form. A hop moves an O or H by over 1.5 Å to another site, or changes what an H is bonded to. It keeps any trapped electrons at every minimum and saddle on its way, and in r²SCAN has a barrier back of at least 0.15 eV. Its barrier is r²SCAN's highest saddle over the start, with no zero-point energy or correction for images. Where it has several, those within 0.1 eV of that one were tested too, and some lower ones, as where its prefactor is large. Its rate adds the waiting time over any of them that lengthens the wait by a quarter or more in some method. An untested one may still be the slowest. A rate is along that one way, and counts no time in any minimum but the start. A hop's end may fall further. A single hop may be undone, so these aren't the activation energies of diffusion. Climbing-image nudged elastic bands (NEBs) ran towards the likeliest neighbouring minima. A saddle was sought at each hump, and any that converged was relaxed down both sides, until saddles, or NEBs with no hump, joined the two ends, or a few rounds had run. The lowest hops found are given, with each sort of end in turn. Rates are from harmonic transition-state theory with quantum modes and no thermal expansion, times Skodje and Truhlar's tunnelling factor for a parabolic barrier. A prefactor is one saddle's rate divided by exp(−barrier/kT), so it includes the zero-point energy, which the barrier leaves out. Every method's rate has r²SCAN's prefactor, in which any other mode within 15 cm⁻¹ of zero counts as 15. The modes are the whole cell's, at the lower cutoff. Structures and charges are r²SCAN's. A metal counts as bonded to O and to H within 2.65 and 2.45 Å for In and 2.65 and 2.35 Å for Nb. A bond to O is broken or made if it passes that by 0.15 Å on both sides. Coordinates are in Å from the O, the vacant site, the H or the middle of two H.", "film's_making": "The film is modelled by 6 cubic and periodic cells of 160 atoms, with no surface and no hydrogen of their own. They're fully oxidised (In at +3, Nb at +5), so no cation dopes them, and they have no carriers. A learned potential cooled each from a melt, at 30 K/ps from 1,900 to 700 K, at no pressure. Its cations began mixed at random, and cells so small can't show whether they would separate. r²SCAN relaxed the cells to zero pressure, though a cube keeps a shear stress, mostly of 1 to 2 GPa, and aged them: it put a vacancy (neutral, and +2) or a proton at each O, or a hydride beside each metal atom, relaxed, undid that and relaxed again, and kept forms that were over 0.04 eV lower with no O–O or metal–metal bond. A wider search can still find lower ones. A sputtered or ALD film isn't made so, and its structure may differ.", "known_errors": "A random sample of defects was repeated, across some tens of amorphous oxides of In or Sn with various other cations. At the same structures, 55 r²SCAN barriers differed in VASP by 0.04 eV (root mean square; 5% of their mean). Against the RPA at the same structures, 227 barriers differed by 14% of their mean in r²SCAN, 8% in HSE06, 7% in DD-PBE0 and 18% in HISS (root mean squares). On average r²SCAN's were 7% lower, and HISS's 7% higher. The following tests are of the same methods in amorphous In–Ga–Zn oxides, and not in this film. At 34 sites r²SCAN's search was repeated with twice the effort and another seed. Of their 50 lowest barriers, 37 stayed within 0.05 eV. The rest moved by a median of 24%, and three several-fold, mostly as the defect began in another form. At the full cutoff and with opposite finite differences, 12 hops' r²SCAN prefactors moved by 0.08 of a decade (root mean square; 20%), but the harmonic approximation itself wasn't tested. Converged again in cells eight times as large, in r²SCAN at the lower cutoff, 61 barriers moved by 0.10 eV (root mean square; 12% of their mean), and most where the defect rearranges the film widely. Nine more had saddles whose filled level lay over r²SCAN's conduction edge or within 0.3 eV of it, and at least four of those ionised. Even with their electrons kept at the defect, the nine fell by 25% on average (17% in HSE06 at those structures), and two by over 75%.", "lab_check": "Nothing that this method gives for defects in this film has been checked against measurements. Against six measured amorphous oxides with Sn or Mg, HSE06's gaps were on average 31% too narrow, and HISS's and DD-PBE0's 12 and 15% off (root mean squares). What follows is of the same method in oxides of In, Ga and Zn alone. We found no measured barrier or rate that is known to be this defect's, so these values are unchecked. Models of films' anneals and transistors' drift that were built on like calculations have missed their tests against measurements.", "cell": {"atoms": "In50 Nb10 O100", "side_Å": 12.84, "film's_density_g/cm³": 6.45}, "site": "cell 2, site 123 (In2Nb), an O that was chosen at random, apart from its cell's others", "charges": [{"charge": "+1", "start": {"vacant_O_site_in_the_perfect_film": {"its_metals_(and_how_many_O_each_has)": "Nb at 1.92 Å (6 O), In at 2.19 Å (6 O), In at 2.27 Å (6 O)", "Bader_charge_e": -1.22, "electron's_potential_energy_over_the_mean_at_O_eV": -0.44}, "hydrogen_is": "H on metal", "hydrogen": [{"nearest_O_Å": 2.87, "its_metals": "In at 1.80 Å (4 O)", "Bader_charge_e": -0.43}]}, "search": "49 relaxations at neighbouring places, 35 NEBs and 50 saddles", "hops": [{"hop": "from H on metal to a hydroxyl", "saddles_on_the_way": 1, "H_moves_Å": [1.72], "film's_change": {"furthest_move": "O by 0.97 Å", "move_over_0.5_Å": "3 O", "bonds_broken": "2 In–O"}, "saddle": {"its_unstable_mode_moves_most": "H", "hydrogen": [{"nearest_O_Å": 1.426, "next_O_Å": 2.68, "between_those_O_Å": 2.64, "nearest_O's_metals": "In at 2.10 Å (6 O), In at 2.14 Å (6 O), In at 2.22 Å (6 O)", "its_metals": "In at 1.94 Å (4 O)", "Bader_charge_e": 0.05}], "atoms_within_3.5_Å_of_the_moving_H_xyz": "H 0.00 0.00 0.00; O 0.10 -1.22 0.74; In -0.65 1.58 -0.91; In -0.43 -2.30 -0.99; O 1.00 0.61 2.42; O -2.23 0.53 1.72; O -0.70 2.53 1.35; In -1.70 -1.59 1.99; In 1.74 -1.55 2.07; O 2.85 -1.29 0.28; Nb -0.85 1.34 2.83; O 0.56 -1.58 -2.86; O -2.28 -2.42 0.12; O -1.97 -1.57 -2.24; O -0.68 1.45 -3.06; O 3.00 1.50 0.82", "imaginary_wavenumber_cm⁻¹": 1105}, "end": {"hydrogen_is": "a hydroxyl", "hydrogen": [{"nearest_O_Å": 0.985, "next_O_Å": 2.23, "between_those_O_Å": 2.6, "nearest_O's_metals": "In at 2.16 Å (6 O), In at 2.20 Å (6 O), In at 2.29 Å (6 O)", "Bader_charge_e": 0.55}], "trapped_electrons": {"of_the_highest_filled_level": "In with 4 O has 32% (and gains 0.93 e)"}}, "end_over_the_start_eV": {"r²SCAN": 0.35, "HSE06": 0.23, "DD-PBE0": 0.25, "HISS": 0.35, "HSE06, relaxed": 0.24}, "barrier_eV": {"r²SCAN": 0.95, "HSE06": 0.92, "DD-PBE0": 0.93, "HISS": 1.08, "HSE06, relaxed": 0.97}, "barrier's_range_across_methods": {"eV": 0.15, "percent_of_their_mean": 16}, "zero-point_change_eV": -0.03, "rates": {"100 °C": {"prefactor_THz": 15.0, "log10_of_the_rate_per_second": {"r²SCAN": 0.3, "HSE06": 0.7, "DD-PBE0": 0.6, "HISS": -1.4, "HSE06, relaxed": 0.1}, "range_in_decades": 2.1, "H's_rate_over_D's": 2.6}, "250 °C": {"prefactor_THz": 7.7, "log10_of_the_rate_per_second": {"r²SCAN": 3.7, "HSE06": 4.0, "DD-PBE0": 3.9, "HISS": 2.5, "HSE06, relaxed": 3.6}, "range_in_decades": 1.5, "H's_rate_over_D's": 1.9}, "400 °C": {"prefactor_THz": 6.0, "log10_of_the_rate_per_second": {"r²SCAN": 5.7, "HSE06": 5.9, "DD-PBE0": 5.8, "HISS": 4.7, "HSE06, relaxed": 5.5}, "range_in_decades": 1.2, "H's_rate_over_D's": 1.6}}}, {"hop": "from H on metal to a hydroxyl", "saddles_on_the_way": 2, "H_moves_Å": [2.45], "film's_change": {"furthest_move": "O by 1.38 Å", "move_over_0.5_Å": "5 O", "bonds_broken": "4 In–O", "bonds_made": "2 In–O"}, "saddle": {"its_unstable_mode_moves_most": "H", "hydrogen": [{"nearest_O_Å": 1.473, "its_metals": "In at 1.79 Å (3 O)", "Bader_charge_e": 0.09}], "atoms_within_3.5_Å_of_the_moving_H_xyz": "H 0.00 0.00 0.00; O -0.27 0.81 1.20; In -0.79 -0.46 -1.54; O 0.38 2.16 -1.09; Nb -0.82 -0.51 2.47; O -2.05 -1.26 1.21; O 0.99 -1.40 2.11; In -0.30 2.87 0.81; O 3.01 -0.28 0.49; O -2.75 0.38 -1.32", "imaginary_wavenumber_cm⁻¹": 996}, "end": {"hydrogen_is": "a hydroxyl", "hydrogen": [{"nearest_O_Å": 0.971, "next_O_Å": 2.34, "between_those_O_Å": 2.69, "nearest_O's_metals": "Nb at 2.05 Å (6 O), In at 2.15 Å (6 O)", "Bader_charge_e": 0.6}], "trapped_electrons": {"of_the_highest_filled_level": "In with 3 O has 39% (and gains 1.00 e)"}}, "end_over_the_start_eV": {"r²SCAN": 0.32, "HSE06": 0.15, "DD-PBE0": 0.17, "HISS": 0.27, "HSE06, relaxed": 0.17}, "barrier_eV": {"r²SCAN": 1.22, "HSE06": 1.07, "DD-PBE0": 1.08, "HISS": 1.13, "HSE06, relaxed": 1.1}, "barrier's_range_across_methods": {"eV": 0.15, "percent_of_their_mean": 13}, "zero-point_change_eV": 0.03, "rates": {"100 °C": {"prefactor_THz": 0.68, "log10_of_the_rate_per_second": {"r²SCAN": -4.6, "HSE06": -2.6, "DD-PBE0": -2.8, "HISS": -3.4, "HSE06, relaxed": -3.0}, "range_in_decades": 2.0, "H's_rate_over_D's": 2.0}, "250 °C": {"prefactor_THz": 0.54, "log10_of_the_rate_per_second": {"r²SCAN": 0.0, "HSE06": 1.5, "DD-PBE0": 1.3, "HISS": 0.8, "HSE06, relaxed": 1.1}, "range_in_decades": 1.5, "H's_rate_over_D's": 1.6}, "400 °C": {"prefactor_THz": 0.5, "log10_of_the_rate_per_second": {"r²SCAN": 2.6, "HSE06": 3.7, "DD-PBE0": 3.6, "HISS": 3.2, "HSE06, relaxed": 3.4}, "range_in_decades": 1.1, "H's_rate_over_D's": 1.5}}}, {"hop": "H moves among the metals", "saddles_on_the_way": 1, "H_moves_Å": [3.84], "film's_change": {"furthest_move": "O by 1.07 Å", "move_over_0.5_Å": "3 O and 1 In", "bonds_broken": "2 In–O", "bonds_made": "4 In–O"}, "saddle": {"its_unstable_mode_moves_most": "H", "hydrogen": [{"nearest_O_Å": 2.192, "its_metals": "Nb at 1.85 Å (5 O)", "Bader_charge_e": -0.43}], "atoms_within_3.5_Å_of_the_moving_H_xyz": "H 0.00 0.00 0.00; Nb -1.21 -0.71 1.20; O 0.64 -1.54 1.42; O -2.19 0.69 -0.13; O -0.20 1.64 -1.86; In -1.55 -0.39 -2.00; O -1.91 -1.74 -0.20; In -1.05 2.52 -0.02; O 0.84 2.43 0.96; O 2.79 -0.58 -0.17; In 2.63 1.42 0.49; O -1.96 0.60 2.40", "imaginary_wavenumber_cm⁻¹": 229}, "end": {"hydrogen_is": "H on metal", "hydrogen": [{"nearest_O_Å": 2.375, "its_metals": "Nb at 1.83 Å (6 O), In at 2.29 Å (6 O)", "Bader_charge_e": -0.46}]}, "end_over_the_start_eV": {"r²SCAN": 0.94, "HSE06": 1.04, "DD-PBE0": 1.03, "HISS": 1.14, "HSE06, relaxed": 1.1}, "barrier_eV": {"r²SCAN": 1.36, "HSE06": 1.38, "DD-PBE0": 1.38, "HISS": 1.45, "HSE06, relaxed": 1.44}, "barrier's_range_across_methods": {"eV": 0.09, "percent_of_their_mean": 6}, "zero-point_change_eV": 0.01, "rates": {"100 °C": {"prefactor_THz": 0.82, "log10_of_the_rate_per_second": {"r²SCAN": -6.5, "HSE06": -6.8, "DD-PBE0": -6.7, "HISS": -7.7, "HSE06, relaxed": -7.5}, "range_in_decades": 1.2, "H's_rate_over_D's": 1.0}, "250 °C": {"prefactor_THz": 0.91, "log10_of_the_rate_per_second": {"r²SCAN": -1.2, "HSE06": -1.4, "DD-PBE0": -1.3, "HISS": -2.0, "HSE06, relaxed": -1.9}, "range_in_decades": 0.9, "H's_rate_over_D's": 1.0}, "400 °C": {"prefactor_THz": 0.96, "log10_of_the_rate_per_second": {"r²SCAN": 1.8, "HSE06": 1.6, "DD-PBE0": 1.7, "HISS": 1.1, "HSE06, relaxed": 1.2}, "range_in_decades": 0.7, "H's_rate_over_D's": 1.1}}}]}], "note_on_the_runs": "A run of rough relaxations has up to four, with the time of all and the steps of the longest.", "run_times": ["rough r²SCAN relaxations of a search, in our DFT code, 14 runs (160 atoms): 512 to 1,758 s each on 4 vCPUs (AMD EPYC, Intel Xeon).", "rough r²SCAN bands, with their saddles and descents, in our DFT code, 35 runs (160 atoms): 799 to 5,916 s each on 4 vCPUs (AMD EPYC, Intel Xeon).", "r²SCAN saddle search and single point, in our DFT code, 3 runs (160 atoms): 589 to 1,086 s each on 8 vCPUs (Intel Xeon).", "single points in HSE06, DD-PBE0, HISS, with the search for lower states, in our DFT code, 6 runs (160 atoms): 45 to 100 s each on one H100.", "HSE06 saddle search and single point, in our DFT code, 3 runs (160 atoms): 31 to 50 s each on one H100.", "r²SCAN relaxation and single point, in our DFT code, 3 runs (160 atoms): 314 to 766 s each on 8 vCPUs (Intel Xeon).", "HSE06 relaxation and single point, in our DFT code, 3 runs (160 atoms): 25 to 37 s each on one H100.", "the whole cell's rough r²SCAN force constants, by finite differences, in our DFT code, 4 runs (160 atoms): 165 to 194 s each on one H100."]}